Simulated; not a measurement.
{"formula": "Cs2Pt3NpS6", "space_group": "Fmmm", "property": "effective masses", "method": {"name": "r²SCAN+rVV10 without spin–orbit coupling or phonons, as the bare bands' conductivity masses, averaged over each edge's carriers at 300 K", "program": "The DFT code and BoltzTraP2 26.3.1"}, "notes": ["A carrier's mass is the harmonic mean over directions.", "The distance to the next band is the least at one k-point, among the states within 0.1 eV of the edge.", "The moments are held in their order, which a real crystal may have lost at 300 K. Another order, even of nearly the same energy, can halve or double a heavy mass.", "Values are capped at 50 mₑ. A heavier mass is only rough, and the interpolation's noise can make it far too light.", "In reality an actinide's 5f bands are much changed by spin–orbit coupling and by correlation, which are left out, so the figures for any edge that is made of them are only a rough guide.", "Coordinates of k are in the reciprocal axes of the conventional cell.", "The remaining notes are on the crystal's structure and ground state.", "A partly filled 5f shell has several states in r²SCAN, and a calculation can end in one that is up to 0.1 eV per atom above the lowest, with another gap and another ranking of the magnetic orders.", "The ground state's moments on neptunium are the spins alone, without the orbital moments that spin–orbit coupling brings. The real moments on neptunium, and their order, may be quite different, or they may vanish.", "r²SCAN puts the filled 5f levels of neptunium too high and the empty ones too low, so the real gap may be much wider than r²SCAN's.", "With spin–orbit coupling a gap in r²SCAN+rVV10 is usually too narrow, so it needn't be nearer the real one than the gap without.", "r²SCAN+rVV10 can choose the wrong magnetic order, or give one to a crystal that really has none."], "caution": "Some of these results are doubtful; see the notes after them.", "values": {"electron_mass_mₑ": 14, "electron_masses_by_direction_mₑ": {"along c": 6.2, "along a": 18, "along b": "over 50"}, "electron_density_of_states_mass_mₑ": 11, "effective_density_of_conduction_states_at_300_K_per_cm3": 8.6e+20, "conduction_bottom_at": "zone-boundary point k = (0, 0, 1)", "distance_to_the_next_conduction_band_of_its_spin_eV": 0.09, "hole_mass_mₑ": 4.1, "hole_masses_by_direction_mₑ": {"along a": 2.3, "along c": 3.4, "along b": "over 50"}, "hole_density_of_states_mass_mₑ": 7.4, "effective_density_of_valence_states_at_300_K_per_cm3": 5.1e+20, "valence_top_at": "near k = (0.38, 0, 1)", "distance_to_the_next_valence_band_of_its_spin_eV": 0.0}, "structure": {"cell": {"a": 9.731, "b": 14.958, "c": 17.008}, "sites": [["Cs", "8f", 0.25, 0.25, 0.25], ["Cs", "8h", 0, 0.1975, 0], ["Pt", "8g", 0.3317, 0, 0], ["Pt", "16n", 0.1649, 0, 0.1594], ["Np", "8i", 0, 0, 0.3294], ["S", "16m", 0, 0.1068, 0.1974], ["S", "32p", 0.1894, 0.1068, 0.4]], "relaxed_in": "r²SCAN+rVV10", "starting_structure": "a guess, made by putting other elements into another crystal's structure, and relaxing or resizing it with learned potentials"}, "ground_state": {"method": "r²SCAN+rVV10", "program": "dft", "energy_above_hull_meV_per_atom": 0, "magnetic_order": "antiferromagnetic"}, "notes_on_the_results": {"notes": ["Electrons, whose edge lies at the zone-boundary point k = (0, 0, 1): 6.24 mₑ along c, 17.9 along a and 160 along b, with a harmonic mean of 13.5. Their density-of-states mass, with all bands and valleys, is 10.5 mₑ. At the edge's own wavevector, the next band of its spin lies 0.14 eV higher. Among the states within 0.1 eV of the edge, that vertical distance falls to about 0.09 eV.", "Holes, whose edge lies at a point near k = (0.38, 0, 1): 2.29 mₑ along a, 3.44 along c and 130 along b, with a harmonic mean of 4.09. Their density-of-states mass, with all bands and valleys, is 7.40 mₑ. At the edge's own wavevector, the next band of its spin lies 0.10 eV lower. Among the states within 0.1 eV of the edge, that vertical distance falls to zero.", "The gap of these bands, 1.07 eV, is well under HSE06's, 2.02, so their edges may be other states than the real ones, or have other shapes."], "on_the_method": {"known_error": "We have no test on magnets or on bands as narrow as its electrons' and holes', whose masses depend strongly on the functional, and whose real carriers often hop as small polarons."}}, "run_times": {"this_property": ["r²SCAN+rVV10 single point with band energies, 5 runs (24 atoms, 72 k-points, spin-polarised): from 2.0 min (bands at 24 k-points) to 14 min (bands at 320 k-points) on 16 vCPUs (Intel Xeon), summing to 38 min.", "BoltzTraP2, band interpolation and Boltzmann transport (24 atoms, 22 bands, 147 irreducible k-points): 6 s on 4 vCPUs (AMD EPYC).", "Together these used 10 vCPU-hours."]}}